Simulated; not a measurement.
{"series": "Adsorption of compounds of C on amorphous Al₂O₃ with 7.2 OH per nm²", "what_changes": "the ligands", "about": "These values are gathered from the members' own records, and the series may have further members that aren't given here. A pair of members is compared in the methods that have both. The methods disagree on it if two put it in opposite orders, each by more than any stated margin, and it's otherwise too close to tell if one is within that margin. Signs are counted likewise. A percentage is null where the mean size is within the margin. Agreement between methods doesn't show that they're right.", "quantities": [{"quantity": "adsorption energy, in eV", "methods_and_checks": ["Plane-wave PAW DFT, with one adsorbate in a periodic slab's cell. A learned potential proposed the poses, r²SCAN+rVV10 relaxed the best, and the other functionals took its lowest structure, which they relaxed again on metals and left as it was elsewhere, so another form may be lower in them. Each value is for the lowest structure found in which the adsorbate stays whole, counted from the clean slab and the free adsorbate, and is negative for binding. A member that reacted in every start, or in effect in its lowest structure, is missing. Reactions weren't searched for and no barrier was calculated, so a member with no remark on a lower product may be only metastable too. Members can also differ in their cell, as each one's coverage shows, and unlike surfaces in their slab's thickness and in how fully they're ended."], "members": [{"member": "CH4", "note": "0.9 per nm²; no bond to the surface; counted from a metastable form of the clean slab; its class is unchecked against measurements", "r²SCAN+rVV10": -0.22, "rev-vdW-DF2": -0.19, "RPBE-D3": -0.25, "HSE06-D3": -0.24, "ωB97M-V": -0.23}, {"member": "CH3F", "note": "0.9 per nm²; F bonded to the surface's Al at 2.04 Å; counted from a metastable form of the clean slab; its class is unchecked against measurements", "r²SCAN+rVV10": -0.65, "rev-vdW-DF2": -0.53, "RPBE-D3": -0.45, "HSE06-D3": -0.53, "ωB97M-V": -0.64}, {"member": "CH2F2", "note": "0.9 per nm²; F bonded to the surface's Al at 2.16 Å; counted from a metastable form of the clean slab; its class is unchecked against measurements", "r²SCAN+rVV10": -0.6, "rev-vdW-DF2": -0.47, "RPBE-D3": -0.39, "HSE06-D3": -0.46, "ωB97M-V": -0.58}, {"member": "CHF3", "note": "0.9 per nm²; F partly bonded to the surface's Al at 2.25 Å; counted from a metastable form of the clean slab; its class is unchecked against measurements", "r²SCAN+rVV10": -0.52, "rev-vdW-DF2": -0.4, "RPBE-D3": -0.33, "HSE06-D3": -0.4, "ωB97M-V": -0.51}, {"member": "CF4", "note": "0.9 per nm²; no bond to the surface, with 1 O–H bond of the slab opened, reaching below the outermost atoms; counted from a metastable form of the clean slab; its class is unchecked against measurements", "r²SCAN+rVV10": -0.41, "rev-vdW-DF2": -0.26, "RPBE-D3": -0.2, "HSE06-D3": -0.29, "ωB97M-V": -0.39}], "agreement": {"margin": 0.05, "all methods": {"on_each_member's_sign": {"agree": 5, "disagree": 0}, "on_each_pair's_order": {"agree": 8, "disagree": 0, "too_close_to_tell": 2}}, "rev-vdW-DF2 against r²SCAN+rVV10": {"on_each_member's_sign": {"agree": 5, "disagree": 0}, "on_each_pair's_order": {"agree": 9, "disagree": 0, "too_close_to_tell": 1}, "mean_difference": 0.11, "mean_absolute_difference_as_percent_of_the_mean_size": 22.9, "mean_absolute_difference_in_changes_between_members_as_percent_of_their_mean_size": 23.8}, "RPBE-D3 against r²SCAN+rVV10": {"on_each_member's_sign": {"agree": 5, "disagree": 0}, "on_each_pair's_order": {"agree": 8, "disagree": 0, "too_close_to_tell": 2}, "mean_difference": 0.156, "mean_absolute_difference_as_percent_of_the_mean_size": 35.0, "mean_absolute_difference_in_changes_between_members_as_percent_of_their_mean_size": 47.6}, "HSE06-D3 against r²SCAN+rVV10": {"on_each_member's_sign": {"agree": 5, "disagree": 0}, "on_each_pair's_order": {"agree": 8, "disagree": 0, "too_close_to_tell": 2}, "mean_difference": 0.096, "mean_absolute_difference_as_percent_of_the_mean_size": 21.7, "mean_absolute_difference_in_changes_between_members_as_percent_of_their_mean_size": 30.5}, "ωB97M-V against r²SCAN+rVV10": {"on_each_member's_sign": {"agree": 5, "disagree": 0}, "on_each_pair's_order": {"agree": 9, "disagree": 0, "too_close_to_tell": 1}, "mean_difference": 0.01, "mean_absolute_difference_as_percent_of_the_mean_size": 2.9, "mean_absolute_difference_in_changes_between_members_as_percent_of_their_mean_size": 6.7}}}]}